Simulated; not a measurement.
{"formula": "Y2Ir7B3", "space_group": "P6/mmm", "property": "plasma frequency and Fermi velocity", "method": {"name": "r²SCAN", "program": "The DFT code and BoltzTraP2 26.3.1", "known_error": "In our tests on 28 metals, its plasma frequencies missed the measured ones by 13% in the median and were mostly too high, most of all in the magnets Fe and FeSn, at 1.7 and 2.6 times the measured."}, "notes": ["BoltzTraP2 interpolated the bands from 864 irreducible k-points. The sums over the Fermi surface are at 300 K, without spin–orbit coupling. The plasma frequency is Drude's, unscreened. All electrons are taken to have one mean free path λ, which isn't calculated. Correlations that make electrons heavier are left out."], "values": {"plasma_frequency_eV": 2.87, "rms_fermi_velocity_1e5_m_per_s": 3.12, "resistivity_times_mean_free_path_1e-16_ohm_m2": 19.9, "lowest_plasma_frequency_eV": 2.83, "highest_plasma_frequency_eV": 2.93, "resistivity_times_mean_free_path_along_best_axis_1e-16_ohm_m2": 17.9, "resistivity_times_mean_free_path_along_worst_axis_1e-16_ohm_m2": 21.1}, "structure": {"cell": {"a": 5.478, "c": 13.289}, "sites": [["Y", "1a", 0, 0, 0], ["Y", "1b", 0, 0, 0.5], ["Y", "2e", 0, 0, 0.2618], ["Ir", "2c", "1/3", "2/3", 0], ["Ir", "6i", 0.5, 0, 0.163], ["Ir", "6i", 0.5, 0, 0.3876], ["B", "2d", "1/3", "2/3", 0.5], ["B", "4h", "1/3", "2/3", 0.2719]], "relaxed_in": "r²SCAN", "starting_structure": "a guess, made by putting other elements into another crystal's structure, and relaxing or resizing it with learned potentials"}, "ground_state": {"method": "r²SCAN", "program": "dft", "energy_above_hull_meV_per_atom": 34, "magnetic_order": "none"}, "notes_on_the_results": {"notes": ["The plasma frequency is 2.83 eV in the ab plane and 2.93 along c, with a root mean square of 2.87. On their own k-mesh, these sums have 0.46 states per eV and atom at the Fermi level.", "The resistivity times λ is 21.1 × 10⁻¹⁶ Ω m² in the ab plane and 17.9 along c, with a harmonic mean of 19.9."]}, "run_times": {"this_property": ["r²SCAN single point with band energies, 10 runs (24 atoms, 147 k-points): from 12 s (bands at 57 k-points) to 69 s (bands at 320 k-points) on 16 vCPUs (Intel Xeon), summing to 6.7 min.", "BoltzTraP2, band interpolation and Boltzmann transport, 5 runs (24 atoms): from 2 s (10 bands, 36 irreducible k-points) to 12 s (10 bands, 864 irreducible k-points) on 4 vCPUs (Intel Xeon), summing to 24 s.", "Together these used 1.8 vCPU-hours."]}}